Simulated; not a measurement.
{"formula": "RaYAgSe3", "space_group": "Cmcm", "property": "orbital make-up of the electronic states", "method": {"name": "r²SCAN+rVV10, with Löwdin's projections of the states", "program": "our DFT code", "known_error": "In our tests on 61 crystals, our DFT code and VASP agreed within 0.05 eV on a centre and 1 point on a share nine times in ten, but another choice of orbitals often changes a share by 10 to 60% of itself, and typically moves a centre by 0.1 eV, or by 0.3 for an early metal's d and 0.7 for a metal's p."}, "notes": ["Our DFT code projects the states on free atoms' orbitals, made orthogonal by Löwdin's method, and our own script averages over energy, so counts and shares are approximate.", "A shell's centre is the mean energy of the middle 80% of its filled states, over all its element's atoms, and its marks are the means around their 10% and 90% points. Its count includes its share of the bonds, so a formally empty shell has one too.", "Energies are from the valence-band top, and states are counted down to −12 eV, or −17 for Y 4d and Se 4p. A shell may have gaps between its marks, so its centre is a mean and needn't be a level. Weight in a distant band can pull a mark far out, and the centre too.", "The shares of the highest filled and the lowest empty state are means over any states that are degenerate with them. Those within 0.3 eV can differ, since a flatter band nearby can outweigh that state.", "The rest of the states lies in shells that aren't named, such as most elements' outer s, or in no orbital, as between the atoms. Most metals' empty p shells aren't projected on, so their neighbours' counts and shares take in part of that weight.", "The empty d shell of Ra is projected on for the shares, and not for the counts.", "The d shells of Ra and Y are wide enough to take in part of the neighbours' states, so their weight in the filled states can be too high.", "These states are calculated without spin–orbit coupling, which would split Se 4p.", "The remaining notes are on the crystal's structure and ground state.", "Nearly all the compounds of Ra from which the hull is built are copies of like elements' compounds, so a missing competing phase is likelier than usual.", "r²SCAN+rVV10 puts Cu's and Ag's filled d levels too high, so such a compound's gap is typically 0.6 to 1.1 eV too narrow, and can close."], "structure": {"cell": {"a": 4.289, "b": 14.378, "c": 10.739}, "sites": [["Ag", "4c", 0, 0.4664, 0.25], ["Ra", "4c", 0, 0.749, 0.25], ["Y", "4a", 0, 0, 0], ["Se", "4c", 0, 0.0736, 0.25], ["Se", "8f", 0, 0.3659, 0.0471]], "relaxed_in": "r²SCAN+rVV10", "starting_structure": "a guess, made by putting other elements into another crystal's structure, with its cell estimated from like compounds, by learned potentials and a fit to DFT's volumes"}, "values": {"filled_shells": {"Ag 4d": {"electrons_per_atom": 9.8, "centre_eV": -3.91, "lower_mark_eV": -4.6, "upper_mark_eV": -1.6}, "Y 4d": {"electrons_per_atom": 1.8, "centre_eV": null, "lower_mark_eV": null, "upper_mark_eV": -1.2}, "Se 4p": {"electrons_per_atom": 5.0, "centre_eV": -2.21, "lower_mark_eV": -4.3, "upper_mark_eV": -0.7}}, "shares_within_0.3_eV_of_the_valence_band_top_percent": {"Se 4p": 80, "Ag 4d": 14, "Y 4d": 2, "Ra 6d": 2, "the rest": 2}, "shares_within_0.3_eV_of_the_conduction_band_bottom_percent": {"Y 4d": 53, "Ra 6d": 32, "Se 4p": 5, "Ag 4d": 2, "the rest": 7}, "shares_of_the_highest_filled_state_percent": {"Se 4p": 83, "Ag 4d": 14, "Ra 6d": 1, "the rest": 2}, "shares_of_the_lowest_empty_state_percent": {"Y 4d": 51, "Ra 6d": 34, "Se 4p": 3, "Ag 4d": 3, "the rest": 8}}, "ground_state": {"method": "r²SCAN+rVV10", "program": "our DFT code", "energy_above_hull_meV_per_atom": 0, "magnetic_order": "none"}, "notes_on_the_results": {"notes": ["Part of Y 4d lies far down, among the s bands, which pull its lower mark down to −10.9 eV, and can pull its centre too, which comes out at −3.15 eV, so neither is given as a value."]}, "run_times": {"this_property": ["Our DFT code, r²SCAN+rVV10 single point with density of states, 2 runs (12 atoms, 108 k-points, 1,176-point k-mesh for the density of states): 86 s to 1.7 min each on 16 vCPUs (Intel Xeon).", "Of these, the runs added for the analysis of the shells (methods run: r²SCAN+rVV10) used 23 vCPU-minutes.", "Of these, the runs added for the analysis of the band edges (methods run: r²SCAN+rVV10) used 28 vCPU-minutes.", "A calculation may also rest on runs that weren't added for it."]}}